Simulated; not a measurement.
{"property": "local vibrational modes of a defect", "host": "wurtzite GaN", "formula": "GaN", "defect": "B on a site of Ga paired with an interstitial N", "symbol": "B_Ga–N_i", "charge": "-1", "space_group_of_the_host": "P6_3mc", "series": ["Local modes of an interstitial N paired with another defect, in wurtzite GaN", "Local modes of B_Ga–N_i in wurtzite GaN, by charge", "Local modes of B_Ga–N_i(-1) across hosts"], "method": "Every value is calculated by DFT, and not measured, in the plane-wave PAW program VASP 6.6.1, and is in the meta-GGA r²SCAN unless it's under another method's name. The cell has 72 sites, on the lattice of r²SCAN in our DFT code, with one mean-value k-point, a cutoff of 500 eV and the PAW files B_GW, Ga_d_GW and N_GW_new. Its charge has a uniform background, and its forces no correction for that. Each run began with a rough one in PBEsol, from neutral atoms, whose mismatch in charge can set off a BRMIX warning there. The form and spin that it starts from were the lowest at this charge in HSE06, in a search of many sites, shapes and spins in our DFT code, on an earlier build, in which this charge is stable for some Fermi levels. That leaves out states whose carrier spreads into the host's bands. Such a search misses a lower form in about 4% of cases. r²SCAN relaxed that start, and moved each light atom (B#2 and N#1) by ±0.02 Å along three axes. The other force constants began as the perfect supercell's in r²SCAN, with guessed springs for new bonds. Those that a local mode needs were then calculated, by further moves along it, until at least 95% of it lay along calculated moves. That analysis is by our own code. To compare methods, the screened hybrid HSE06 and the GGAs PBEsol and RPBE were each set to relax the defect in that cell, and to move it there along the highest of those modes, up to three (only the highest of a degenerate set), allowing for a small change in their shape. All keep that one lattice. Each method's own would change its values. There is no dispersion term, spin–orbit coupling, temperature or zero-point expansion of the lattice.", "lab_check": "For modes of heavier atoms, r²SCAN passed a check against 45 measured lines in semiconductors, with none in an oxide. It found no mode for one. Its harmonic values of the rest were 2.0% off on average and 9% at worst, and its changes between defects in one host were 8% off, with the right sign in 269 of the 270 that were over 3%. HSE06 was about 2% off, and PBEsol and RPBE 3 to 4% too low. Over both H and heavier atoms, 45 isotope shifts were 4.6% off. Most of the measured lines were read in abstracts, reviews and tables, and no mode in a gap of the host's bands was among them.", "known_error": "In 95 defects in oxides, nitrides and other crystals with wide gaps, a cell of about twice this size changed local modes by 0.5% on average and 2.6% at most, but for one that relaxed otherwise. A 2×2×2 k-mesh changed those of about 120 defects by 0.2% on average and 3% at most. Harder PAW files at 950 eV changed 115 defects' modes by 0.5% on average and 7% at most. Moving every atom changed three defects' by at most 0.2%. A mode near a band's edge can count as local in one cell and not in another, and one can be missed if it's weakly localised, above all in a gap, or if it lies mostly on a displaced neighbour. Under 1,000 cm⁻¹ HSE06's values, which come from its forces, are now and then rough. ", "definitions": "A local mode here lies outside the perfect crystal's phonon bands (over 1% above their top, or in a gap and 2.5% clear of them), and has at least 30% of its kinetic energy on the light atoms and their neighbours. The defect's other atoms may have modes of their own, which are given apart, and only where they were calculated and lie over 2% above the bands. The point group is that of the atoms within about 3 Å of the defect, to 0.05 Å. Modes that it makes degenerate are given as one, at their mean, since the cell's shape and its k-points can split them, and can lower the point group too. Wavenumbers are harmonic unless they're called anharmonic, and are for each element's commonest isotope. Whether a mode shows in infrared absorption or Raman scattering isn't calculated. A light atom's force constants and own wavenumbers are with every other atom held, along its three principal axes, and aren't lines of a spectrum. Its quartiles are those of the wavenumbers among which its kinetic energy along that axis is shared once all atoms move. Inside the host's bands these are rough, since they rest mostly on the perfect crystal's force constants, and are no sharp lines. A small v is a vacancy.", "structure_in_r²SCAN": {"shape": "One N lies between the sites, with 1 B at 1.44 Å, 1 N at 1.48 Å and 1 Ga at 2.01 Å. One B lies 0.32 Å from a 4-fold site of Ga, with 4 N at 1.44 to 1.70 Å. Those two atoms are 1.44 Å apart.", "point_group": "Cs", "atoms_Å": {"N#1": "0.000 0.000 0.000", "B#2": "-1.240 0.734 -0.058", "N#3": "0.887 -0.481 -1.077", "N#4": "-1.335 0.797 1.584", "N#5": "-2.502 -0.121 -0.796", "N#6": "-1.117 2.265 -0.792", "Ga#7": "0.439 -0.225 1.951", "N#8": "0.532 -0.279 4.130", "Ga#9": "0.580 -0.312 -2.950"}, "largest_force_left_eV/Å": 0.006}, "electrons_in_r²SCAN": {"net_spin_μB": 0, "least_gap_within_one_spin_at_the_k_point_eV": 2.02, "energies_of_other_net_spins_above_it_unrelaxed_eV": {"2 μB": 2.3}}, "top_of_the_host's_phonon_bands_in_r²SCAN": "742 cm⁻¹, from the force constants of a perfect cell of 156 sites. Those lack the long-range field of the longest longitudinal optical waves, which may lie higher, or in a gap. Without that field a gap among the optical bands can also close, and a mode in it then isn't listed.", "local_modes": [{"r²SCAN_wavenumber_cm⁻¹": 1241, "degeneracy": 1, "lies": "67% above the host's phonon bands", "motion": "It's shared by N#1 and B#2.", "shares_of_its_kinetic_energy": {"N#1": 0.56, "B#2": 0.36, "N#3": 0.07}, "moves_for_a_longest_of_1": {"N#1": "0.85 -0.49 -0.20", "B#2": "-0.78 0.45 -0.03", "N#3": "-0.21 0.11 0.26", "N#4": "0.00 0.00 0.08", "N#5": "-0.01 -0.05 -0.03", "N#6": "0.04 0.03 -0.03"}, "changes_of_bonds_with_those_moves": {"N#1–B#2": 1.87, "B#2–N#5": -0.32, "B#2–N#6": -0.32, "N#1–N#3": -1.17}, "direction_of_N#1's_move": "78° from the c axis", "isotopes_in_r²SCAN": [{"change": "¹⁰B in place of ¹¹B at B#2", "wavenumber_cm⁻¹": 1263, "shift_cm⁻¹": 22.7}, {"change": "¹⁵N in place of ¹⁴N at N#1", "wavenumber_cm⁻¹": 1218, "shift_cm⁻¹": -23.0}, {"change": "¹⁵N in place of ¹⁴N at N#3", "wavenumber_cm⁻¹": 1238, "shift_cm⁻¹": -2.8}], "by_method_cm⁻¹": {"r²SCAN": 1241, "HSE06": 1280, "PBEsol": 1234, "RPBE": 1228}, "methods'_range_as_%_of_their_mean": 4.1}, {"r²SCAN_wavenumber_cm⁻¹": 900, "degeneracy": 1, "lies": "21% above the host's phonon bands", "motion": "It's shared by N#1 and B#2.", "shares_of_its_kinetic_energy": {"N#1": 0.35, "N#3": 0.3, "B#2": 0.21, "N#4": 0.09}, "moves_for_a_longest_of_1": {"N#1": "-0.11 0.04 0.99", "B#2": "-0.74 0.44 0.03", "N#3": "0.28 -0.14 -0.86", "N#4": "0.36 -0.21 -0.28", "N#5": "0.03 -0.12 -0.05", "N#6": "0.12 0.03 -0.05"}, "changes_of_bonds_with_those_moves": {"N#1–B#2": 0.78, "B#2–N#4": -0.4, "B#2–N#5": -0.26, "B#2–N#6": -0.27, "N#1–N#3": 1.65, "N#1–Ga#7": -0.96}, "direction_of_N#1's_move": "7° from the c axis", "isotopes_in_r²SCAN": [{"change": "¹⁰B in place of ¹¹B at B#2", "wavenumber_cm⁻¹": 909, "shift_cm⁻¹": 9.2}, {"change": "¹⁵N in place of ¹⁴N at N#1", "wavenumber_cm⁻¹": 890, "shift_cm⁻¹": -10.1}, {"change": "¹⁵N in place of ¹⁴N at N#3", "wavenumber_cm⁻¹": 892, "shift_cm⁻¹": -8.4}], "by_method_cm⁻¹": {"r²SCAN": 900, "HSE06": 940, "PBEsol": 894, "RPBE": 887}, "methods'_range_as_%_of_their_mean": 5.9}, {"r²SCAN_wavenumber_cm⁻¹": 823, "degeneracy": 1, "lies": "11% above the host's phonon bands", "motion": "It's shared by N#1 and B#2.", "shares_of_its_kinetic_energy": {"B#2": 0.29, "N#1": 0.21, "N#4": 0.19, "N#3": 0.1, "N#5": 0.08, "N#6": 0.07}, "moves_for_a_longest_of_1": {"N#1": "0.44 -0.26 0.55", "B#2": "0.49 -0.24 -0.84", "N#3": "-0.22 0.11 -0.46", "N#4": "-0.45 0.19 0.52", "N#5": "-0.41 0.06 0.18", "N#6": "-0.24 0.31 0.16", "N#8": "-0.05 0.03 -0.03"}, "changes_of_bonds_with_those_moves": {"B#2–N#4": 1.42, "N#1–N#3": 0.22, "N#1–Ga#7": -0.7}, "direction_of_B#2's_move": "33° from the c axis", "isotopes_in_r²SCAN": [{"change": "¹⁰B in place of ¹¹B at B#2", "wavenumber_cm⁻¹": 835, "shift_cm⁻¹": 12.4}, {"change": "¹⁵N in place of ¹⁴N at N#1", "wavenumber_cm⁻¹": 817, "shift_cm⁻¹": -6.0}], "by_method_cm⁻¹": {"r²SCAN": 823, "HSE06": 841, "PBEsol": 811, "RPBE": 815}, "methods'_range_as_%_of_their_mean": 3.6}, {"r²SCAN_wavenumber_cm⁻¹": 795, "degeneracy": 1, "lies": "7% above the host's phonon bands", "shares_of_its_kinetic_energy": {"N#4": 0.69, "B#2": 0.1, "N#6": 0.02}, "moves_for_a_longest_of_1": {"N#1": "-0.07 -0.07 -0.03", "B#2": "0.20 0.39 0.04", "N#3": "-0.05 -0.12 0.00", "N#4": "-0.50 -0.87 0.00", "N#5": "0.05 -0.06 0.14", "N#6": "-0.05 -0.01 -0.17"}, "changes_of_bonds_with_those_moves": {"B#2–N#5": 0.29, "B#2–N#6": -0.28}, "isotopes_in_r²SCAN": [{"change": "¹⁰B in place of ¹¹B at B#2", "wavenumber_cm⁻¹": 799, "shift_cm⁻¹": 4.4}, {"change": "¹⁵N in place of ¹⁴N at N#4", "wavenumber_cm⁻¹": 777, "shift_cm⁻¹": -17.8}]}, {"r²SCAN_wavenumber_cm⁻¹": 760, "degeneracy": 1, "lies": "2% above the host's phonon bands, but so near them that the longest longitudinal optical waves, which the cell lacks, may reach it", "shares_of_its_kinetic_energy": {"N#4": 0.41, "N#3": 0.21, "B#2": 0.1, "N#1": 0.07, "N#5": 0.06, "N#6": 0.05}, "moves_for_a_longest_of_1": {"N#1": "-0.05 0.03 -0.39", "B#2": "-0.21 0.10 0.50", "N#3": "0.20 -0.12 -0.67", "N#4": "-0.53 0.35 0.78", "N#5": "0.19 -0.07 -0.32", "N#6": "0.15 -0.12 -0.31", "N#8": "-0.03 0.02 0.05", "Ga#9": "0.02 -0.01 0.06"}, "changes_of_bonds_with_those_moves": {"N#1–B#2": 0.13, "B#2–N#4": 0.3, "B#2–N#5": 0.15, "B#2–N#6": 0.19, "N#1–N#3": 0.4, "N#1–Ga#7": 0.4}, "isotopes_in_r²SCAN": [{"change": "¹⁰B in place of ¹¹B at B#2", "wavenumber_cm⁻¹": 763, "shift_cm⁻¹": 3.4}, {"change": "¹⁵N in place of ¹⁴N at N#1", "wavenumber_cm⁻¹": 758, "shift_cm⁻¹": -1.8}]}, {"r²SCAN_wavenumber_cm⁻¹": 505, "degeneracy": 1, "lies": "in the gap between the host's phonon bands, from 342 to 538 cm⁻¹", "shares_of_its_kinetic_energy": {"N#1": 0.21, "N#4": 0.17, "B#2": 0.15, "N#5": 0.11, "N#6": 0.1, "N#3": 0.04, "N#8": 0.02}, "moves_for_a_longest_of_1": {"N#1": "-0.57 0.37 -0.73", "B#2": "-0.52 0.22 -0.76", "N#3": "-0.32 0.20 -0.24", "N#4": "0.62 -0.39 0.50", "N#5": "-0.60 0.13 -0.36", "N#6": "-0.55 0.28 -0.33", "Ga#7": "0.06 -0.03 0.11", "N#8": "-0.01 0.00 -0.33", "Ga#9": "-0.02 0.01 0.07"}, "changes_of_bonds_with_those_moves": {"N#1–B#2": -0.12, "B#2–N#4": 1.16, "B#2–N#6": -0.13, "N#1–N#3": -0.15, "N#1–Ga#7": 0.99}, "direction_of_N#1's_move": "43° from the c axis", "isotopes_in_r²SCAN": [{"change": "¹⁰B in place of ¹¹B at B#2", "wavenumber_cm⁻¹": 508, "shift_cm⁻¹": 3.1}, {"change": "¹⁵N in place of ¹⁴N at N#1", "wavenumber_cm⁻¹": 501, "shift_cm⁻¹": -3.9}]}, {"r²SCAN_wavenumber_cm⁻¹": 494, "degeneracy": 1, "lies": "in the gap between the host's phonon bands, from 342 to 538 cm⁻¹", "motion": "It's mostly a motion of other atoms, with under a tenth of its kinetic energy on B#2 and N#1.", "shares_of_its_kinetic_energy": {"N#6": 0.37, "N#5": 0.36, "B#2": 0.06, "N#1": 0.02}, "moves_for_a_longest_of_1": {"N#1": "-0.15 -0.18 -0.06", "B#2": "0.21 0.42 -0.04", "N#3": "0.02 0.09 -0.02", "N#4": "0.11 0.10 0.02", "N#5": "0.37 0.91 0.01", "N#6": "0.52 0.85 -0.06"}, "changes_of_bonds_with_those_moves": {"B#2–N#5": -0.39, "B#2–N#6": 0.42}, "isotopes_in_r²SCAN": [{"change": "¹⁰B in place of ¹¹B at B#2", "wavenumber_cm⁻¹": 497, "shift_cm⁻¹": 3.0}, {"change": "¹⁵N in place of ¹⁴N at N#1", "wavenumber_cm⁻¹": 493, "shift_cm⁻¹": -0.4}]}, {"r²SCAN_wavenumber_cm⁻¹": 473, "degeneracy": 1, "lies": "in the gap between the host's phonon bands, from 342 to 538 cm⁻¹", "shares_of_its_kinetic_energy": {"B#2": 0.55, "N#6": 0.12, "N#5": 0.11, "N#8": 0.02}, "moves_for_a_longest_of_1": {"B#2": "-0.48 -0.88 0.07", "N#3": "-0.04 -0.06 -0.01", "N#4": "-0.06 -0.13 0.01", "N#5": "0.26 0.07 0.30", "N#6": "-0.07 0.31 -0.26", "N#8": "-0.01 0.01 -0.17"}, "changes_of_bonds_with_those_moves": {"B#2–N#5": -1.13, "B#2–N#6": 1.23}, "direction_of_B#2's_move": "86° from the c axis", "isotopes_in_r²SCAN": [{"change": "¹⁰B in place of ¹¹B at B#2", "wavenumber_cm⁻¹": 483, "shift_cm⁻¹": 10.8}]}, {"r²SCAN_wavenumber_cm⁻¹": 417, "degeneracy": 1, "lies": "in the gap between the host's phonon bands, from 342 to 538 cm⁻¹", "shares_of_its_kinetic_energy": {"N#4": 0.43, "N#3": 0.09, "B#2": 0.08, "N#8": 0.06, "N#5": 0.05, "N#6": 0.04, "N#1": 0.04, "Ga#7": 0.03}, "moves_for_a_longest_of_1": {"N#1": "0.09 -0.05 -0.28", "B#2": "-0.01 0.01 -0.47", "N#3": "0.36 -0.21 -0.18", "N#4": "-0.53 0.30 -0.79", "N#5": "-0.07 -0.05 -0.33", "N#6": "0.01 0.06 -0.31", "Ga#7": "0.08 -0.05 0.08", "N#8": "-0.06 0.04 -0.38", "Ga#9": "-0.02 0.02 0.05"}, "changes_of_bonds_with_those_moves": {"N#1–B#2": 0.13, "B#2–N#4": -0.28, "N#1–N#3": 0.14, "N#1–Ga#7": 0.34}, "isotopes_in_r²SCAN": [{"change": "¹⁰B in place of ¹¹B at B#2", "wavenumber_cm⁻¹": 418, "shift_cm⁻¹": 1.4}, {"change": "¹⁵N in place of ¹⁴N at N#1", "wavenumber_cm⁻¹": 417, "shift_cm⁻¹": -0.6}, {"change": "¹⁵N in place of ¹⁴N at N#4", "wavenumber_cm⁻¹": 411, "shift_cm⁻¹": -6.1}]}, {"r²SCAN_wavenumber_cm⁻¹": 369, "degeneracy": 1, "lies": "in the gap between the host's phonon bands, from 342 to 538 cm⁻¹", "shares_of_its_kinetic_energy": {"N#4": 0.21, "N#3": 0.19, "N#1": 0.14, "Ga#9": 0.1, "B#2": 0.06}, "moves_for_a_longest_of_1": {"N#1": "0.57 -0.30 -0.51", "B#2": "0.49 -0.28 -0.24", "N#3": "0.75 -0.44 -0.43", "N#4": "0.83 -0.49 0.28", "N#5": "0.17 0.00 0.11", "N#6": "0.08 -0.14 0.10", "Ga#7": "-0.10 0.06 -0.04", "N#8": "0.02 -0.02 0.22", "Ga#9": "-0.07 0.02 0.31"}, "changes_of_bonds_with_those_moves": {"B#2–N#4": 0.49, "N#1–Ga#7": 0.27}, "isotopes_in_r²SCAN": [{"change": "¹⁰B in place of ¹¹B at B#2", "wavenumber_cm⁻¹": 370, "shift_cm⁻¹": 1.0}, {"change": "¹⁵N in place of ¹⁴N at N#1", "wavenumber_cm⁻¹": 367, "shift_cm⁻¹": -1.8}]}], "light_atoms_in_r²SCAN": [{"atom": "B#2", "neighbours_Å": {"N#1": 1.443, "N#4": 1.646, "N#5": 1.694, "N#6": 1.702}, "principal_axes": [{"axis": "-0.86 0.50 0.07", "force_constant_eV/Å²": 35.8, "own_wavenumber_cm⁻¹": 941, "quartiles_cm⁻¹": [680, 900, 1240]}, {"axis": "0.07 -0.03 1.00", "force_constant_eV/Å²": 16.2, "own_wavenumber_cm⁻¹": 633, "quartiles_cm⁻¹": [500, 610, 760]}, {"axis": "0.50 0.87 -0.01", "force_constant_eV/Å²": 11.2, "own_wavenumber_cm⁻¹": 526, "quartiles_cm⁻¹": [470, 470, 570]}]}, {"atom": "N#1", "neighbours_Å": {"B#2": 1.443, "N#3": 1.476, "Ga#7": 2.012}, "principal_axes": [{"axis": "-0.85 0.48 0.21", "force_constant_eV/Å²": 51.6, "own_wavenumber_cm⁻¹": 1001, "quartiles_cm⁻¹": [500, 1240, 1240]}, {"axis": "0.17 -0.12 0.98", "force_constant_eV/Å²": 27.0, "own_wavenumber_cm⁻¹": 724, "quartiles_cm⁻¹": [500, 760, 900]}, {"axis": "0.50 0.87 0.01", "force_constant_eV/Å²": 3.65, "own_wavenumber_cm⁻¹": 266, "quartiles_cm⁻¹": [90, 170, 250]}]}], "bonds_by_method_Å": {"N#1–B#2": {"r²SCAN": 1.443, "HSE06": 1.445, "PBEsol": 1.451, "RPBE": 1.452}}, "host_crystal": {"primitive_cell_Å": ["3.1839 0.0000 0.0000", "-1.5920 2.7574 0.0000", "0.0000 0.0000 5.1846"], "supercell_matrices": {"72 sites": [[-2, 1, 1], [2, -1, 1], [3, 3, 1]]}}, "run_times": ["r²SCAN relaxation, force constants and local modes, in VASP, in the small cell (73 atoms): 12,564 s on 16 vCPUs (AMD EPYC).", "HSE06 relaxation and displacements, in VASP, in the small cell (73 atoms): 3,399 s on 32 vCPUs (AMD EPYC).", "PBEsol relaxation and displacements, in VASP, in the small cell (73 atoms): 671 s on 16 vCPUs (Intel Xeon).", "RPBE relaxation and displacements, in VASP, in the small cell (73 atoms): 618 s on 16 vCPUs (AMD EPYC).", "r²SCAN single point at another spin, in VASP, in the small cell (73 atoms): 271 s on 16 vCPUs (Intel Xeon)."]}